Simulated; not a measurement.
{"property": "nucleation of a metal on a surface: a small cluster", "metal": "Ru", "atoms": 2, "substrate": "TiN(111), with a full layer of F in the places of the next N", "series": ["Ru clusters on TiN(111), with a full layer of F in the places of the next N, by the number of atoms", "Clusters of 2 atoms on TiN(111), with a full layer of F in the places of the next N, by the metal", "Clusters of 2 Ru atoms, by the substrate"], "slab": "The slab was cut from the bulk crystal, with 7 atomic layers, of which 4 are Ti. The lowest 3 are held at the bulk's places. A held layer of O covers its back. Its cell has 108 atoms. The full, ordered layer is an idealised ending.", "method": "Plane-wave PAW DFT, with a dipole correction, a 3×3 k-mesh and 0.15 eV of Gaussian smearing, from which the energies are extrapolated to none. r²SCAN+rVV10 (cutoff 570 eV) chose the structures. RPBE (510 eV) and PBEsol (510 eV) relaxed those again wherever they give a value, with no wider search. All are on r²SCAN+rVV10's lattice. In the DFT code each final energy had a search for lower electronic states with collinear spins, which doesn't try every magnetic order. There is no spin–orbit, zero-point or thermal term, and no vibrations were calculated. The free atom is in each method's lowest state, which needn't be the real atom's.", "search": "The learned potentials PET-MAD-S v1.6.0 and PET-OMat-S v1.0.0 (with D3) and a third one relaxed 430 random, grown and altered starts, and any that split or came within 4.3 Å of its periodic image was dropped. r²SCAN+rVV10 at 450 eV on a 2×2 k-mesh shifted off Γ began to relax 8 of their low structures, and went on with 1, of which 1 had the full settings. A potential also chose some of the relaxations' steps, but every structure here ends on DFT's own forces (at most 0.06 eV/Å, or 0.08 in the other relaxed methods).", "definitions": "On the learned potentials most of this metal's clusters break bonds of this surface, so flat and heaped ones aren't compared. The energies are of the lowest structure that was met by relaxing clusters onto the surface, and include any reaction, so the binding against free atoms is only a lower bound. A positive binding is a gain.", "known_errors": "This method missed our own marks against measurements. In r²SCAN+rVV10, dimers' binding on metals had a median error of 47% (0.09 eV; always guessing the measured median gives 34%), too strong in 6 of 14, with the right sign in 10 of 11 changes over 0.1 eV. Lone atoms' binding, nearly all on metals, had a median error of 26% (0.53 eV; always guessing the measured median gives 15%), too strong in 21 of 26, with the right sign in 48 of 62 changes over 0.1 eV. Whether the flat cluster of six is the lower gave the observed wetting in 50 of 59 pairs, and wrongly said 'wets' in 9 and 'does not wet' in 0, while guessing that metals alone are wetted gets 50. No nitride, silica or passivated face was among these. A search of twice the effort from another seed, on 5 random pairs of this sort, ended over 0.1 eV lower for 3 of 10 structures and as much higher for 1 (by at most 0.6 eV, or 4% of that one's binding against free atoms).", "doubts": ["Some of these results are doubtful; see the notes after them."], "energies_eV": {"binding per atom, against lone adatoms": {"r²SCAN+rVV10": 1.04, "RPBE": 1.15, "PBEsol": 1.11}, "energy per atom over the bulk metal": {"r²SCAN+rVV10": 3.03, "RPBE": 2.9, "PBEsol": 3.23}, "binding per atom, against free atoms": {"r²SCAN+rVV10": 3.64, "RPBE": 3.07, "PBEsol": 4.54}}, "agreement_on_the_sign": {"binding per atom, against lone adatoms": "all 3 methods agree"}, "structures_in_r²SCAN+rVV10": {"surface_cell_ang": [[10.35, 0.0], [-5.17, 8.96]], "lowest": {"shape": "a line", "distances_between_neighbours_ang": [2.57], "each_atom's_nearest_in_the_slab_ang": ["F 2.02, Ti 2.26, Ti 2.30", "F 1.89"], "heights_over_the_clean_slab's_highest_atom_but_H_ang": [0.6, 0.71], "slab_bonds_parted": {"F–Ti": 5}, "largest_move_of_a_slab_atom_but_H_ang": 2.57, "bader_charge_e": -0.73, "atoms'_Hirshfeld_moments_muB": [0.0, 0.0], "moment_of_the_cell_muB": 0.0, "work_function_eV": 5.33, "binding_within_the_cluster_lifted_off_and_frozen_eV": 2.21, "binding_of_that_frozen_cluster_to_the_slab_eV": 5.08, "distance_to_its_periodic_image_ang": 8.2, "atoms_from_its_middle_ang": ["Ru -1.12 -0.63 -0.06", "Ru 1.12 0.63 0.06"], "nearest_slab_atoms_ang": ["F 2.15 0.95 1.61", "F -3.06 -0.92 0.42", "Ti -0.79 0.69 -1.86", "Ti 1.73 -0.74 -1.65", "Ti -0.76 -2.17 -1.73", "Ti 1.71 2.04 -1.70", "Ti -3.24 -0.81 -1.61", "F 1.10 -2.53 -0.68", "F 3.59 2.25 -0.72", "F 3.64 -0.91 -0.70", "F -1.72 2.34 -0.72", "N 0.11 -0.81 -2.99", "F 0.95 3.73 -0.71", "F -1.60 -3.86 -0.70", "N 2.65 0.66 -2.95"]}}, "lone_adatom": {"binding_against_the_free_atom_eV": {"r²SCAN+rVV10": 2.6, "RPBE": 1.93, "PBEsol": 3.42}, "in_r²SCAN+rVV10": {"each_atom's_nearest_in_the_slab_ang": ["F 2.10, F 2.10, Ti 2.14"], "heights_over_the_clean_slab's_highest_atom_but_H_ang": [0.57], "largest_move_of_a_slab_atom_but_H_ang": 0.83, "bader_charge_e": -0.05, "atoms'_Hirshfeld_moments_muB": [0.0], "moment_of_the_cell_muB": 0.0, "work_function_eV": 4.18}}, "free_atom's_unpaired_electrons": {"r²SCAN+rVV10": 4.0, "RPBE": 4.0, "PBEsol": 4.0}, "bulk_metal_cohesive_energy_eV": {"r²SCAN+rVV10": 6.67, "RPBE": 5.98, "PBEsol": 7.77}, "clean_slab_in_r²SCAN+rVV10": {"work_function_eV": 4.28}, "notes_on_the_results": {"doubts": ["On the learned potentials, bonds of the slab parted under 88% of the clusters of four that were let down on it. Such structures are many, so a lower one may well have been missed, for the lone adatom too."]}, "run_times": ["relaxations with a learned potential, and not DFT, 3 runs (109 to 110 atoms): 8 to 13 s each on one shared H100.", "search for a cluster's structures on the learned potential PET-MAD-S v1.6.0, 2 runs (109 to 110 atoms): 489 to 814 s each on 8 vCPUs (AMD EPYC).", "search for a cluster's structures on the learned potential PET-OMat-S v1.0.0, 2 runs (109 to 110 atoms): 226 to 1,278 s each on 8 vCPUs (AMD EPYC).", "r²SCAN+rVV10 points of a first look at a cluster, in the DFT code, 11 runs (109 to 110 atoms): 118 to 763 s each on 16 vCPUs (AMD EPYC, Intel Xeon).", "r²SCAN+rVV10 points of a first look at a cluster (first steps chosen on PET-MAD-S v1.6.0, corrected to them), in the DFT code, 2 runs (109 to 110 atoms): 114 to 180 s each on 16 vCPUs (AMD EPYC, Intel Xeon).", "r²SCAN+rVV10 points of a first look at a cluster (first steps chosen on PET-OMat-S v1.0.0, corrected to them), in the DFT code, 3 runs (109 to 110 atoms): 115 to 242 s each on 16 vCPUs (AMD EPYC, Intel Xeon).", "r²SCAN+rVV10 points that relax a cluster, with the search for lower states (first steps chosen on PET-OMat-S v1.0.0, corrected to them), in the DFT code (110 atoms): 738 s on 32 vCPUs (Intel Xeon).", "RPBE points that relax a cluster, with the search for lower states (first steps chosen on PET-OMat-S v1.0.0, corrected to them), in the DFT code (110 atoms): 371 s on 32 vCPUs (Intel Xeon).", "PBEsol points that relax a cluster, with the search for lower states (first steps chosen on PET-OMat-S v1.0.0, corrected to them), in the DFT code (110 atoms): 264 s on 32 vCPUs (AMD EPYC).", "r²SCAN+rVV10 single points of a cluster lifted off its slab, with the search for lower states, in the DFT code (2 atoms): 97 s on 8 vCPUs (AMD EPYC).", "r²SCAN+rVV10 relaxation of a clean slab (108 atoms): 663 s on 16 vCPUs (AMD EPYC).", "test of whether clusters break a slab's bonds, on the learned potential PET-MAD-S v1.6.0 (112 atoms): 576 s on 4 vCPUs (AMD EPYC).", "test of whether clusters break a slab's bonds, on the learned potential PET-OMat-S v1.0.0 (112 atoms): 342 s on 4 vCPUs (AMD EPYC).", "drawing of a cluster's random starts, 5 runs (109 to 111 atoms): 2 to 6 s each on 4 vCPUs (AMD EPYC).", "r²SCAN+rVV10 points that relax a cluster (first steps chosen on PET-OMat-S v1.0.0, corrected to them), in the DFT code (109 atoms): 199 s on 16 vCPUs (AMD EPYC).", "r²SCAN+rVV10 points that relax a cluster, with the search for lower states, in the DFT code (109 atoms): 431 s on 32 vCPUs (AMD EPYC).", "r²SCAN+rVV10 points that relax a cluster, with the search for lower states (first steps chosen on PET-MAD-S v1.6.0, corrected to them), in the DFT code (109 atoms): 850 s on 32 vCPUs (AMD EPYC).", "RPBE relaxation of a clean slab, 2 runs (108 atoms): 31 to 391 s each on 16 vCPUs (AMD EPYC).", "RPBE points that relax a cluster, with the search for lower states, in the DFT code (109 atoms): 264 s on 32 vCPUs (Intel Xeon).", "PBEsol relaxation of a clean slab, 2 runs (108 atoms): 29 to 458 s each on 16 vCPUs (AMD EPYC).", "PBEsol points that relax a cluster, with the search for lower states, in the DFT code (109 atoms): 427 s on 32 vCPUs (Intel Xeon).", "r²SCAN+rVV10 single point of a clean slab, with the search for lower states, in the DFT code (108 atoms): 564 s on 16 vCPUs (AMD EPYC).", "r²SCAN+rVV10 states of a free atom in the DFT code (1 atoms): 60 s on 8 vCPUs (AMD EPYC).", "r²SCAN+rVV10 relaxation of a bulk metal in the DFT code (2 atoms): 21 s on 8 vCPUs (AMD EPYC).", "RPBE single point of a clean slab, with the search for lower states, in the DFT code (108 atoms): 277 s on 16 vCPUs (AMD EPYC).", "RPBE states of a free atom in the DFT code (1 atoms): 18 s on 8 vCPUs (AMD EPYC).", "RPBE relaxation of a bulk metal in the DFT code (2 atoms): 10 s on 8 vCPUs (AMD EPYC).", "PBEsol single point of a clean slab, with the search for lower states, in the DFT code (108 atoms): 286 s on 16 vCPUs (AMD EPYC).", "PBEsol states of a free atom in the DFT code (1 atoms): 14 s on 8 vCPUs (AMD EPYC).", "PBEsol relaxation of a bulk metal in the DFT code (2 atoms): 10 s on 8 vCPUs (AMD EPYC)."]}